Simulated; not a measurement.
{"formula": "Nb3AsP6O24", "space_group": "R3", "property": "effective masses", "method": {"name": "r²SCAN without spin–orbit coupling or phonons, as the bare bands' conductivity masses, averaged over each edge's carriers at 300 K", "program": "The DFT code and BoltzTraP2 26.3.1"}, "notes": ["A carrier's mass is the harmonic mean over directions.", "The distance to the next band is the least at one k-point, among the states within 0.1 eV of the edge.", "A density-of-states mass gives the effective density of states at 300 K, and can lie under the conductivity mass where a band isn't parabolic.", "Coordinates of k are in the reciprocal axes of the conventional cell.", "The remaining notes are on the crystal's structure and ground state.", "The gap in r²SCAN is typically 20 to 30% too narrow, by our tests."], "caution": "Some of these results are doubtful; see the notes after them.", "structure": {"cell": {"a": 8.66, "c": 22.363}, "sites": [["Nb", "3a", 0, 0, 0], ["Nb", "3a", 0, 0, 0.2161], ["Nb", "3a", 0, 0, 0.4956], ["As", "3a", 0, 0, 0.7098], ["P", "9b", 0.0089, 0.7293, 0.1059], ["P", "9b", 0.0543, 0.3866, 0.2735], ["O", "9b", 0.0207, 0.1952, 0.5493], ["O", "9b", 0.02, 0.8307, 0.1639], ["O", "9b", 0.069, 0.8625, 0.053], ["O", "9b", 0.0799, 0.8396, 0.7645], ["O", "9b", 0.1456, 0.4718, 0.9299], ["O", "9b", 0.1565, 0.6788, 0.113], ["O", "9b", 0.1797, 0.4495, 0.6199], ["O", "9b", 0.1858, 0.4516, 0.3247]], "relaxed_in": "r²SCAN", "starting_structure": "a guess, made by putting other elements into another crystal's structure, and relaxing or resizing it with learned potentials"}, "values": {"electron_mass_mₑ": 8.0, "electron_masses_by_direction_mₑ": {"in the ab plane": 7.2, "along c": 10}, "electron_density_of_states_mass_mₑ": 6.2, "effective_density_of_conduction_states_at_300_K_per_cm3": 3.9e+20, "conduction_bottom_at": "zone-boundary point k = (0, 0, 1.5)", "distance_to_the_next_conduction_band_eV": 0.0, "hole_mass_mₑ": 6.4, "hole_masses_by_direction_mₑ": {"in the ab plane": 6.4, "along c": 6.6}, "hole_density_of_states_mass_mₑ": 11, "effective_density_of_valence_states_at_300_K_per_cm3": 8.9e+20, "valence_top_at": "Γ", "distance_to_the_next_valence_band_eV": 1.09}, "ground_state": {"method": "r²SCAN", "program": "dft", "energy_above_hull_meV_per_atom": 0, "magnetic_order": "none"}, "notes_on_the_results": {"notes": ["The valence band comes within 0.02 eV of its top at the zone-boundary point k = (0, 0, 1.5) too."], "on_the_method": {"known_error": "We have no test on bands as narrow as its electrons' and holes', whose masses depend strongly on the functional, and whose real carriers often hop as small polarons."}}, "run_times": {"this_property": ["r²SCAN single point with band energies, 5 runs (34 atoms, 25 k-points): from 16 s (bands at 17 k-points) to 2.3 min (bands at 320 k-points) on 16 vCPUs (AMD EPYC), summing to 6.6 min.", "BoltzTraP2, band interpolation and Boltzmann transport (34 atoms, 7 bands, 189 irreducible k-points): 4 s on 4 vCPUs (Intel Xeon).", "Together these used 1.8 vCPU-hours."]}}